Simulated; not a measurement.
{"series": "Diffusion of F as an interstitial along grain boundaries of CuAl2 (θ phase)", "what_changes": "the boundary", "about": "These values are gathered from the members' own records, and the series may have further members that aren't given here. A pair of members is compared in the methods that have both. The methods disagree on it if two put it in opposite orders, each by more than any stated margin, and it's otherwise too close to tell if one is within that margin. Signs are counted likewise. A percentage is null where the mean size is within the margin. Agreement between methods doesn't show that they're right.", "quantities": [{"quantity": "migration barrier in the easiest direction, in eV", "methods_and_checks": ["r²SCAN forms and saddles in the DFT code, from a learned potential's search, with the other methods as single points on those structures, scaled to their own lattices. They're at 0 K, with one defect in a small periodic cell. Each migration barrier counts from the lowest state in its own cell, so a boundary that binds the mover can have a higher one than the crystal and still carry more. A migration barrier leaves out the cost of forming the defect. Antisites weren't sought beside a guest, while one of the host's own defects stands for any small group that was found with that atom less or more. Too few measurements could be compared to pass or fail our migration barriers in conducting compounds. The mean error of r²SCAN was 1.56 eV for 3 loosely measured activation energies of guests in films of TiN (205% of their size, with all of ours too high). Such measurements disagree widely, and a film may have open gaps between its grains."], "members": [{"member": "(101)[010] symmetric tilt boundary", "r²SCAN": 1.68, "PBEsol": 1.46, "RPBE": 1.39}, {"member": "(112)[1-10] symmetric tilt boundary", "r²SCAN": 1.54, "PBEsol": 1.38, "RPBE": 1.25}, {"member": "Σ5 (310)[001] symmetric tilt boundary", "r²SCAN": 0.25, "PBEsol": 0.24, "RPBE": 0.27}, {"member": "(211) twin boundary", "r²SCAN": 1.54, "PBEsol": 1.35, "RPBE": 1.28}], "agreement": {"margin": 0.05, "all methods": {"on_each_member's_sign": {"agree": 4, "disagree": 0}, "on_each_pair's_order": {"agree": 5, "disagree": 0, "too_close_to_tell": 1}}, "PBEsol against r²SCAN": {"on_each_member's_sign": {"agree": 4, "disagree": 0}, "on_each_pair's_order": {"agree": 5, "disagree": 0, "too_close_to_tell": 1}, "mean_difference": -0.145, "mean_absolute_difference_as_percent_of_the_mean_size": 11.6, "mean_absolute_difference_in_changes_between_members_as_percent_of_their_mean_size": 15.4}, "RPBE against r²SCAN": {"on_each_member's_sign": {"agree": 4, "disagree": 0}, "on_each_pair's_order": {"agree": 5, "disagree": 0, "too_close_to_tell": 1}, "mean_difference": -0.205, "mean_absolute_difference_as_percent_of_the_mean_size": 17.2, "mean_absolute_difference_in_changes_between_members_as_percent_of_their_mean_size": 22.4}}}, {"quantity": "segregation energy of the lowest state, in eV (negative where it's bound)", "methods_and_checks": ["r²SCAN forms and saddles in the DFT code, from a learned potential's search, with the other methods as single points on those structures, scaled to their own lattices. They're at 0 K, with one defect in a small periodic cell. Each migration barrier counts from the lowest state in its own cell, so a boundary that binds the mover can have a higher one than the crystal and still carry more. A migration barrier leaves out the cost of forming the defect. Antisites weren't sought beside a guest, while one of the host's own defects stands for any small group that was found with that atom less or more. Too few measurements could be compared to pass or fail our migration barriers in conducting compounds. The mean error of r²SCAN was 1.56 eV for 3 loosely measured activation energies of guests in films of TiN (205% of their size, with all of ours too high). Such measurements disagree widely, and a film may have open gaps between its grains."], "members": [{"member": "(101)[010] symmetric tilt boundary", "r²SCAN": -0.65, "PBEsol": -0.47, "RPBE": -0.51}, {"member": "(112)[1-10] symmetric tilt boundary", "r²SCAN": -0.37, "PBEsol": -0.26, "RPBE": -0.28}, {"member": "Σ5 (310)[001] symmetric tilt boundary", "r²SCAN": -0.1, "PBEsol": -0.1, "RPBE": -0.09}, {"member": "(211) twin boundary", "r²SCAN": -0.47, "PBEsol": -0.42, "RPBE": -0.38}], "agreement": {"margin": 0.05, "all methods": {"on_each_member's_sign": {"agree": 4, "disagree": 0}, "on_each_pair's_order": {"agree": 5, "disagree": 0, "too_close_to_tell": 1}}, "PBEsol against r²SCAN": {"on_each_member's_sign": {"agree": 4, "disagree": 0}, "on_each_pair's_order": {"agree": 5, "disagree": 0, "too_close_to_tell": 1}, "mean_difference": 0.085, "mean_absolute_difference_as_percent_of_the_mean_size": 21.4, "mean_absolute_difference_in_changes_between_members_as_percent_of_their_mean_size": 34.3}, "RPBE against r²SCAN": {"on_each_member's_sign": {"agree": 4, "disagree": 0}, "on_each_pair's_order": {"agree": 6, "disagree": 0}, "mean_difference": 0.0825, "mean_absolute_difference_as_percent_of_the_mean_size": 20.8, "mean_absolute_difference_in_changes_between_members_as_percent_of_their_mean_size": 22.3}}}, {"quantity": "migration barrier in the easiest direction less the perfect crystal's, in eV", "methods_and_checks": ["r²SCAN forms and saddles in the DFT code, from a learned potential's search, with the other methods as single points on those structures, scaled to their own lattices. They're at 0 K, with one defect in a small periodic cell. Each migration barrier counts from the lowest state in its own cell, so a boundary that binds the mover can have a higher one than the crystal and still carry more. A migration barrier leaves out the cost of forming the defect. Antisites weren't sought beside a guest, while one of the host's own defects stands for any small group that was found with that atom less or more. Too few measurements could be compared to pass or fail our migration barriers in conducting compounds. The mean error of r²SCAN was 1.56 eV for 3 loosely measured activation energies of guests in films of TiN (205% of their size, with all of ours too high). Such measurements disagree widely, and a film may have open gaps between its grains."], "members": [{"member": "(101)[010] symmetric tilt boundary", "r²SCAN": 1.43, "PBEsol": 1.22, "RPBE": 1.12}, {"member": "(112)[1-10] symmetric tilt boundary", "r²SCAN": 1.28, "PBEsol": 1.14, "RPBE": 0.98}, {"member": "Σ5 (310)[001] symmetric tilt boundary", "r²SCAN": -0.01, "PBEsol": 0.0, "RPBE": -0.01}, {"member": "(211) twin boundary", "r²SCAN": 1.28, "PBEsol": 1.11, "RPBE": 1.01}], "agreement": {"margin": 0.05, "all methods": {"on_each_member's_sign": {"agree": 3, "disagree": 0, "too_close_to_tell": 1}, "on_each_pair's_order": {"agree": 5, "disagree": 0, "too_close_to_tell": 1}}, "PBEsol against r²SCAN": {"on_each_member's_sign": {"agree": 3, "disagree": 0, "too_close_to_tell": 1}, "on_each_pair's_order": {"agree": 5, "disagree": 0, "too_close_to_tell": 1}, "mean_difference": -0.128, "mean_absolute_difference_as_percent_of_the_mean_size": 13.2, "mean_absolute_difference_in_changes_between_members_as_percent_of_their_mean_size": 16.0}, "RPBE against r²SCAN": {"on_each_member's_sign": {"agree": 3, "disagree": 0, "too_close_to_tell": 1}, "on_each_pair's_order": {"agree": 5, "disagree": 0, "too_close_to_tell": 1}, "mean_difference": -0.22, "mean_absolute_difference_as_percent_of_the_mean_size": 22.0, "mean_absolute_difference_in_changes_between_members_as_percent_of_their_mean_size": 22.2}}}, {"quantity": "activation energy of that mover's dilute flux in the easiest direction less the perfect crystal's, in eV (with the segregation energy counted)", "methods_and_checks": ["r²SCAN forms and saddles in the DFT code, from a learned potential's search, with the other methods as single points on those structures, scaled to their own lattices. They're at 0 K, with one defect in a small periodic cell. Each migration barrier counts from the lowest state in its own cell, so a boundary that binds the mover can have a higher one than the crystal and still carry more. A migration barrier leaves out the cost of forming the defect. Antisites weren't sought beside a guest, while one of the host's own defects stands for any small group that was found with that atom less or more. Too few measurements could be compared to pass or fail our migration barriers in conducting compounds. The mean error of r²SCAN was 1.56 eV for 3 loosely measured activation energies of guests in films of TiN (205% of their size, with all of ours too high). Such measurements disagree widely, and a film may have open gaps between its grains."], "members": [{"member": "(101)[010] symmetric tilt boundary", "r²SCAN": 0.78, "PBEsol": 0.75, "RPBE": 0.61}, {"member": "(112)[1-10] symmetric tilt boundary", "r²SCAN": 0.91, "PBEsol": 0.88, "RPBE": 0.7}, {"member": "Σ5 (310)[001] symmetric tilt boundary", "r²SCAN": -0.11, "PBEsol": -0.1, "RPBE": -0.1}, {"member": "(211) twin boundary", "r²SCAN": 0.81, "PBEsol": 0.69, "RPBE": 0.63}], "agreement": {"margin": 0.05, "all methods": {"on_each_member's_sign": {"agree": 4, "disagree": 0}, "on_each_pair's_order": {"agree": 5, "disagree": 0, "too_close_to_tell": 1}}, "PBEsol against r²SCAN": {"on_each_member's_sign": {"agree": 4, "disagree": 0}, "on_each_pair's_order": {"agree": 5, "disagree": 0, "too_close_to_tell": 1}, "mean_difference": -0.0425, "mean_absolute_difference_as_percent_of_the_mean_size": 7.3, "mean_absolute_difference_in_changes_between_members_as_percent_of_their_mean_size": 12.6}, "RPBE against r²SCAN": {"on_each_member's_sign": {"agree": 4, "disagree": 0}, "on_each_pair's_order": {"agree": 5, "disagree": 0, "too_close_to_tell": 1}, "mean_difference": -0.138, "mean_absolute_difference_as_percent_of_the_mean_size": 21.8, "mean_absolute_difference_in_changes_between_members_as_percent_of_their_mean_size": 21.7}}}]}